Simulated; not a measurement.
{"reaction": "Co(Me-amd)2 + SiH4 → Co(Me-amd)(SiH3) + HMe-amd", "what": "Silylation in the gas: the SiH3 of SiH4 takes the place of Me-amd on Co, and that leaves with its H.", "abbreviations": {"HMe-amd": "N,N'-dimethylacetamidine, C4H10N2", "Me-amd": "N,N'-dimethylacetamidinate, C4H9N2"}, "about": "One reaction of two uncharged molecules in the gas. The first is a precursor for atomic layer or chemical vapour deposition, a fragment of one or the product of its earlier exchanges, and the other a co-reactant, etchant, by-product or radical that it may meet. Such reactions run where doses overlap, and are only analogues of those on a surface. The reaction was listed by rule, so the same pair may react faster in another way, and its molecules may never have been made. Each is taken as a monomer, though some, such as BH3 and many of Al's, dimerise. Formulas show which atoms are joined, and no multiple bonds.", "method": {"program": "PySCF 2.15.1, in Gaussian basis sets with density fitting. Elements beyond Kr have scalar-relativistic core potentials, and lighter ones no relativity.", "search": "The learned potential OrbMol-v2 searched each molecule's shapes, conformers and spins. It sought the path from random guesses with the bonds half made, and by drawing the free molecules together, and followed each saddle down on both sides. Isomers of one complex are taken to interconvert freely.", "structures": "The lowest few forms of each molecule and the lowest path's saddles were relaxed in ωB97X-D3(BJ), in def2-TZVP with def2-SVP on C and H. So were that path's intermediates, and the reactants' complex and the deepest one where the potential binds them by over 34 kJ/mol, in one whole spin. That functional also gave the harmonic vibrations (by finite differences), the dipoles, the Mayer bond orders and the Hirshfeld charges, whose free atoms are spherical, spin-restricted Hartree–Fock ones.", "energies": "Single points on those structures in def2-TZVPD, with no counterpoise correction. ωB97M-V is the main method, and each molecule has the spin that is lowest in it. Open shells are unrestricted, and so is a singlet saddle, pair's complex or molecule with a partly filled d shell, where ωB97X-D3(BJ) finds that lower. Those states were tested for stability only in that functional, from which the others start. The d⁰ molecules of Cr, Ru and Os were tested too, unless a doubt says otherwise, but are taken as open shells only where all four functionals prefer that by 8 kJ/mol or more, since exact exchange favours it. Other singlet molecules are restricted and untested. r²SCAN has no exact exchange, and usually puts barriers too low. Spin–orbit coupling is left out, but for the levels of free O, OH and halogen atoms, which are from separate first-order PBE0 runs in our DFT code.", "thermal_terms": "Ideal gases at 1 bar, of rigid rotors with unscaled harmonic vibrations, each in one conformer. The entropy of modes under about 100 cm⁻¹ is damped by Grimme's formula. All the methods share these terms.", "rates": "Transition-state theory from the free reactants over each saddle, with Eckart's tunnelling. That is in series with their meeting, as hard spheres 5 Å across, and with the products' parting, by detailed balance with such a meeting (or for a single product, with its falling apart at kT/h). They're forward rates, in the limit of high pressure, with any complex in a steady state. An error of 10 kJ/mol changes one eightfold at 300 °C. The shared entropies' error can be tenfold too, and isn't in the spread."}, "known_errors": ["Against measurements on small molecules, ωB97M-V missed three of our five marks. Its reaction enthalpies are off by 7 kJ/mol on average (8%) in 27 cases with no transition metal, which passed, and by 20 (24%) in 14 with one, which missed. Its 16 rates of abstraction are off threefold on average, which passed. Its 12 other rates are off twentyfold, and their changes between like cases by 106%, which missed. The worst are its only two of transition metals: Ti(NMe2)4 with NH3 is ten million times too slow, for no known reason, and Fe(CO)4 with H2, which changes spin, 20,000 times too fast. Its 20 activation energies are off by 7 kJ/mol (42%), which missed. In that order CCSD(T), which lacks that Ti case, is off by 6%, 16%, elevenfold, eightfold and 21%. Four more cases have no calculated rate. Nearly all the rates are of silanes and germanes, and none is of Mo, W, Ru, Rh or Ir, nor of an exchange between centres, a silylation, an addition to an oxo or a transfer of O.", "In 47 random cases with a rate, most of them small, a separate search from other random starts gave one over ten times higher in 1 (2%), by 300,000 times, and over ten times lower in 2.", "DFT refines only the potential's lowest saddle for a stage, unless that fails. "], "molecules": {"Co(Me-amd)2": {"spin": "quartet", "other_spins_over_it_kJ_mol": {"doublet": {"ωB97M-V": 30.2, "PW6B95-D3(BJ)": 22.3, "PBE0-D3(BJ)": 30.6, "r²SCAN-D4": 2.8}}, "reacting_bonds": ["Co–N 2.03 Å, order 0.54; summed over that group's 2 donor atoms, 1.08"], "charges_e": ["Co +0.37"], "dipole_D": 0.03, "symmetry_number": 4}, "SiH4": {"spin": "singlet", "reacting_bonds": ["H–Si 1.48 Å, order 0.96"], "dipole_D": 0.0, "symmetry_number": 12}, "Co(Me-amd)(SiH3)": {"spin": "quartet", "reacting_bonds": ["Co–Si 2.41 Å, order 0.93"], "charges_e": ["Co +0.36"], "dipole_D": 5.83, "symmetry_number": 1}, "HMe-amd": {"spin": "singlet", "reacting_bonds": ["H–N 1.00 Å, order 0.97"], "dipole_D": 2.53, "symmetry_number": 1}}, "reaction_enthalpy_at_298_K_kJ_mol": {"ωB97M-V": 117.6, "PW6B95-D3(BJ)": 114.7, "PBE0-D3(BJ)": 106.4, "r²SCAN-D4": 117.1, "range": "11.2 kJ/mol, 10% of their mean size", "signs": "agree"}, "of_which_zero_point_kJ_mol": 10.4, "reaction_entropy_at_298_K_J_mol_K": 64.9, "ωB97M-V_reaction_free_energy_at_1_bar_kJ_mol": {"100 °C": 93.0, "200 °C": 85.8, "300 °C": 78.6, "400 °C": 71.3}, "paths": [{"whole_spin": "quartet", "tries": 144, "path": "The lowest found. A lower one may exist.", "stages": [{"saddle_between": "the reactants' complex and the products' complex, by descents on the potential, whose saddle is like this one", "imaginary_mode_cm-1": "1366i", "enthalpy_over_the_free_reactants_at_298_K_kJ_mol": {"ωB97M-V": 91.5, "PW6B95-D3(BJ)": 83.1, "PBE0-D3(BJ)": 63.2, "r²SCAN-D4": 54.4, "range": "37.1 kJ/mol, 51% of their mean size", "signs": "agree"}, "of_which_zero_point_kJ_mol": -1.3, "entropy_at_298_K_J_mol_K": -122.9, "parting": ["Co–N 1.98 Å, order 0.57; summed over that group's 2 donor atoms, 0.68", "H–Si 1.79 Å, order 0.48"], "forming": ["Co–Si 2.55 Å, order 0.48", "H–N 1.43 Å, order 0.24"], "other_bonds_between_the_two": ["Co–H 1.83 Å, order 0.23"], "charge_on_the_first_reactants_atoms_e": 0.08, "spin_on_them": 2.92, "structure_Å": "Co 0.00 0.00 0.00; C -1.11 -2.53 -1.85; H -0.88 -3.23 -1.03; H -2.16 -2.73 -2.16; H -0.46 -2.80 -2.70; N -0.91 -1.18 -1.39; C -1.07 -0.13 -2.18; C -1.56 -0.25 -3.60; H -0.79 -0.74 -4.22; H -1.79 0.72 -4.05; H -2.46 -0.89 -3.64; N -0.72 1.01 -1.61; C -0.74 2.29 -2.28; H -0.37 3.06 -1.58; H -0.09 2.32 -3.17; H -1.76 2.59 -2.59; C 2.29 2.50 1.82; H 1.85 3.47 2.11; H 2.97 2.18 2.62; H 2.90 2.68 0.92; N 1.28 1.52 1.49; C 0.49 0.98 2.42; C 0.59 1.36 3.87; H 1.54 0.97 4.29; H -0.24 0.96 4.47; H 0.61 2.45 3.98; N -0.35 0.08 1.95; C -1.25 -0.68 2.80; H -2.00 -0.03 3.30; H -0.72 -1.25 3.58; H -1.80 -1.40 2.18; Si 2.36 -0.93 -0.26; H 2.46 -0.94 -1.75; H 3.74 -0.63 0.24; H 2.06 -2.32 0.18; H 1.66 0.48 0.60"}], "lowest_complexes_found": [{"what": "the products' complex", "enthalpy_over_the_free_reactants_at_298_K_kJ_mol": {"ωB97M-V": 2.2, "PW6B95-D3(BJ)": 3.4, "PBE0-D3(BJ)": -12.6, "r²SCAN-D4": -8.1, "range": "16.0 kJ/mol, of values near zero", "signs": "differ"}, "entropy_at_298_K_J_mol_K": -122.1, "parting": ["Co–N 2.06 Å, order 0.47; summed over that group's 2 donor atoms, 0.49", "H–Si 2.52 Å, order 0.10"], "forming": ["Co–Si 2.43 Å, order 0.85", "H–N 1.01 Å, order 0.91"], "charge_on_the_first_reactants_atoms_e": 0.18, "spin_on_them": 2.91}]}], "rates": {"°C": [100, 200, 300, 400], "log10_rate_constant_cm3_per_molecule_and_s": {"ωB97M-V": [-25.7, -22.8, -21.0, -19.6], "PW6B95-D3(BJ)": [-24.5, -21.9, -20.2, -19.0], "PBE0-D3(BJ)": [-21.8, -19.7, -18.4, -17.4], "r²SCAN-D4": [-22.5, -19.1, -17.6, -16.7], "range": [3.9, 3.7, 3.4, 2.9]}, "ωB97M-V_log10_chance_per_collision": [-16.3, -13.5, -11.7, -10.3], "ωB97M-V_limited_at_300_°C_by": "a saddle", "ωB97M-V_tunnelling_factor_at_the_highest_saddle": [1.0, 1.0, 1.0, 1.0]}, "run_times": ["search over shapes, conformers and spins, with the learned potential OrbMol-v2 (31 atoms): 229 s on 16 vCPUs (AMD EPYC).", "ωB97X-D3(BJ) relaxations and vibrations, and single points in four functionals, in PySCF (31 atoms): 16,410 s on 16 vCPUs (AMD EPYC).", "search over shapes, conformers and spins, with the learned potential OrbMol-v2, 3 runs (5 to 20 atoms): 13 to 69 s each on 4 vCPUs (AMD EPYC, Intel Xeon).", "ωB97X-D3(BJ) relaxations and vibrations, and single points in four functionals, in PySCF (5 atoms): 24 s on 4 vCPUs (AMD EPYC).", "ωB97X-D3(BJ) relaxations and vibrations, and single points in four functionals, in PySCF, 2 runs (16 to 20 atoms): 518 to 13,309 s each on 8 vCPUs (Intel Xeon).", "search for a reaction's path, with the learned potential OrbMol-v2, 2 runs (36 atoms): 1,830 to 2,546 s each on 16 vCPUs (AMD EPYC).", "ωB97X-D3(BJ) saddle search and vibrations, and single points in four functionals, in PySCF (36 atoms): 10,269 s on 32 vCPUs (AMD EPYC).", "ωB97X-D3(BJ) relaxation of a complex, its vibrations, and single points in four functionals, in PySCF (36 atoms): 12,273 s on 32 vCPUs (AMD EPYC)."]}